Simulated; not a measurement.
{"material": "P-6m2 NbN(10-10) on F-43m ZnSe(110)", "family": "metals on semiconductors and insulators", "design": {"substrate": "ZnSe", "film": "NbN P-6m2", "fit": 1}, "method": "One abrupt interface between two stoichiometric slabs in vacuum, at 0 K, with the film strained to the substrate. Indices are on the axes of each space group's standard setting. Each crystal was relaxed beforehand in r²SCAN+rVV10 in VASP. The learned potential PET-MAD ranked its faces and endings, and with D3 chose the arrangement, and but for magnetic metals and some other magnets set the film's thinning and inner displacements and each slab's far face, which DFT holds as they are. r²SCAN+rVV10 in our DFT code (PAW, 480 eV, dipole correction) relaxed up to 6 Å on each side of the interface, and the same atoms of each slab alone, for up to three pairs of endings. The values are those of the pair with the highest work of separation less the cost of its two cuts, which is the potential's less what the bare slabs gain in DFT. Band edges are those of the unstrained bulk crystals in HSE06, plus any spin–orbit shift from r²SCAN in VASP, lined up by the atoms' potentials in each slab's middle, and followed to the interface along any field there.", "check_against_measurements": {"summary": "The barriers were compared with published measurements on 249 pairs, whatever face was measured and with a pair's two barriers related by its measured gap, and were 0.45 eV off for electrons and 0.53 for holes (root mean square), with the largest misses on wide gaps. Their differences between two substrates under one metal beat predicting none, though for electrons only narrowly without the gaps of over 5 eV, but those between two metals on one substrate didn't: they were 0.44 eV off against 0.38, though 70% of those measured at 0.2 eV or more had the right sign. The works were compared with those of 62 pairs, mostly from liquid drops on ceramics or glass and then raised by 28% (the median by which the solid metals' calculated surface energies exceed their liquids' measured surface tensions), and were 0.76 J/m² too high on average, most of all on nitrides, SiC and diamond, and their differences were worse than predicting none (1.04 against 0.54 J/m²). The dipole is unchecked. Where two metals' barriers were calculated to differ by 0.65 eV or more, the measured difference was typically a third of that, so a ranking of metals is the calculation's, and may not hold in real contacts. The 25 electron barriers that were calculated at 0.6 eV or less, with 1.5 eV or more for holes, were 0.5 eV too low on average. About a fifth of the library was added after this comparison: most of its magnets, ordered alloys and semimetals, every crystal of over 24 atoms, and those with Pr, Nd or a noble gas. Eleven electron barriers with those metals, seven of them Cr's, were then 0.77 eV off, or 0.43 without Cr on BN, which was 2.2 eV too low. Three more were stopped unfinished.", "properties": {"electron barrier": {"bar": "missed, with an error in a change of substrate of 0.63 eV, against a bar of 0.40 and 1.31 for predicting no change", "least_change_taken_as_resolved": "0.65 eV"}, "hole barrier": {"bar": "missed, with an error in a change of substrate of 0.80 eV, against a bar of 0.40 and 1.71 for predicting no change", "least_change_taken_as_resolved": "0.8 eV"}}, "failed": {"a barrier's change between two metals on one substrate": "an error of 0.44 eV, against a bar of 0.40 and 0.38 for predicting no change", "work of separation": "an error in a change of 1.04 J/m², against a bar of 0.45 and 0.54 for predicting no change"}}, "warnings": ["Nothing tests how far the two crystals would react in time, or whether this interface could be grown. Other faces, endings or oxygen contents can give very different values."], "caution": "Some of these results are doubtful; see the notes after them.", "substrate": {"formula": "ZnSe", "space_group": "F-43m", "lattice_lengths_A": [5.645, 5.645, 5.645], "face": "(110)", "cells_in_the_ending": 1, "outer_planes_before_relaxing": "ZnSe, ZnSe at 2.0 Å", "on_the_relaxed_bare_face": "each element's outermost atom lies at a depth of 0.0 Å for Se and 0.6 Å for Zn", "hse06_gap_eV": 2.34, "r2scan_rvv10_gap_without_spin_orbit_coupling_eV": 1.87, "spin_orbit_coupling_included": true, "bare_ionisation_energy_eV": 6.18, "bare_electron_affinity_eV": 3.83}, "film": {"formula": "NbN", "space_group": "P-6m2", "lattice_lengths_A": [2.948, 2.948, 2.873], "face": "(10-10)", "cells_in_the_ending": 1, "outer_planes_before_relaxing": "N, Nb at 0.9 Å, N at 2.6 Å", "on_the_relaxed_bare_face": "each element's outermost atom lies at a depth of 0.0 Å for N and 0.6 Å for Nb", "note": "The lattice lengths are the unstrained crystal's, and the bare levels the strained film's.", "bare_work_function_eV": 5.56}, "fit": "8 cells of NbN(10-10) on 3 of ZnSe(110), with [0001] along [001], in 67.6 Å² and 140 atoms; the film is strained by +1.5% and −1.8% in the plane and +0.0% along its normal", "values": {"electron_barrier_eV": 1.92, "hole_barrier_eV": 0.43, "work_of_separation_J_per_m2": 0.35, "shortest_distance_across_A": 2.09, "interface_dipole_eV": -0.19}, "standard_errors": {}, "definitions": {"electron_barrier_eV": "The substrate's conduction edge less the Fermi level.", "hole_barrier_eV": "The Fermi level less the substrate's valence edge.", "work_of_separation_J_per_m2": "The energy to part the interface into two relaxed slabs, with the film still strained.", "shortest_distance_across_A": "The shortest distance between an atom of the substrate and one of the film.", "interface_dipole_eV": "How far joining raises the film's levels against the substrate's, from where a common vacuum level puts them."}, "search": ["the learned potential PET-MAD, with D3's dispersion, relaxed 32 placings, and has a work of separation of 0.45 J/m² for this one", "ZnSe ends, before relaxing and in one cell of its face, in ZnSe, ZnSe at 2.0 Å", "NbN ends, before relaxing and in one cell of its face, in N, Nb at 0.9 Å, N at 2.6 Å"], "other_endings": [], "bonding": "shortest distance across 2.09 Å (N–Zn, the film's atom first); contacts within 1.17 times their covalent radii and 0.7 Å of both atoms' shortest: N–Zn 4.4 per nm² at 2.09–2.21 Å, Nb–Se 3.0 per nm² at 2.89 Å", "structure": {"cell_A": [[0.0, 5.645, 0.0], [-11.974, 0.0, 0.0], [0.0, 0.0, 44.8]], "symbols": "Zn Se Zn Se Zn Se Zn Se Zn Se Zn Se Zn Se Zn Se Zn Se Zn Se Zn Se Zn Se Zn Se Zn Se Zn Se Zn Se Zn Se Zn Se Zn Se Zn Se Zn Se Zn Se Zn Se Zn Se Zn Se Zn Se Zn Se Zn Se Zn Se Zn Se Nb N Nb N Nb N Nb N Nb N Nb N Nb N Nb N Nb N Nb N Nb N Nb N Nb N Nb N Nb N Nb N Nb N Nb N Nb N Nb N Nb N Nb N Nb N Nb N Nb N Nb N Nb N Nb N Nb N Nb N Nb N Nb N Nb N Nb N Nb N Nb N Nb N Nb N Nb N Nb N", "substrate_atoms": 60, "positions_from_the_learned_potential_A": [[-5.99, 3.24, 7.45], [-3.99, 4.36, 6.82], [-7.98, 5.63, 8.89], [-5.99, 1.41, 8.99], [-5.99, 2.83, 10.99], [-7.98, 4.25, 10.95], [-7.98, 0.0, 12.96], [-5.99, 1.41, 12.96], [-5.99, 2.82, 14.96], [-7.98, 4.23, 14.96], [-7.98, 0.0, 16.95], [-5.99, 1.41, 16.95], [-5.99, 2.82, 18.95], [-7.98, 4.23, 18.95], [-7.98, 0.02, 20.95], [-5.97, 1.39, 20.9], [-5.99, 2.86, 22.84], [-7.98, 4.22, 22.9], [-7.98, 5.58, 24.89], [-6.12, 1.43, 24.75], [-2.0, 3.24, 7.45], [-0.0, 4.36, 6.82], [-3.99, 5.63, 8.89], [-2.0, 1.41, 8.99], [-1.99, 2.83, 10.99], [-3.99, 4.25, 10.95], [-3.99, 0.0, 12.96], [-2.0, 1.41, 12.96], [-2.0, 2.82, 14.96], [-3.99, 4.23, 14.96], [-3.99, 0.0, 16.95], [-2.0, 1.41, 16.95], [-2.0, 2.82, 18.95], [-3.99, 4.23, 18.95], [-3.97, 5.61, 21.0], [-1.99, 1.41, 20.9], [-1.99, 2.8, 22.92], [-4.0, 4.2, 23.01], [-4.15, 0.1, 24.94], [-2.0, 1.25, 24.69], [-9.98, 3.24, 7.45], [-7.99, 4.36, 6.82], [-11.97, 5.63, 8.89], [-9.98, 1.41, 8.99], [-9.98, 2.83, 10.99], [-11.97, 4.25, 10.95], [0.0, 0.0, 12.96], [-9.98, 1.41, 12.96], [-9.98, 2.82, 14.96], [0.0, 4.23, 14.96], [0.0, 0.0, 16.95], [-9.98, 1.41, 16.95], [-9.98, 2.82, 18.95], [0.0, 4.23, 18.95], [-0.02, 5.61, 21.0], [-10.0, 1.39, 20.9], [-9.97, 2.86, 22.83], [-11.96, 4.21, 23.01], [-11.82, 0.1, 24.95], [-9.84, 1.43, 24.75], [-0.49, 4.23, 37.98], [-1.99, 5.63, 37.15], [-1.99, 4.22, 35.45], [-3.49, 5.63, 34.6], [-0.49, 4.22, 32.89], [-1.99, 5.63, 32.04], [-1.99, 4.22, 30.37], [-3.5, 5.64, 29.52], [-3.46, 4.21, 27.81], [-1.99, 5.61, 27.23], [-9.47, 4.23, 37.98], [-10.97, 5.63, 37.15], [-10.97, 4.22, 35.45], [-0.49, 5.63, 34.6], [-9.47, 4.22, 32.89], [-10.97, 5.63, 32.04], [-10.95, 4.22, 30.34], [-0.48, 5.64, 29.52], [-0.51, 4.21, 27.81], [-11.08, 5.59, 27.03], [-6.48, 4.23, 37.98], [-7.98, 5.63, 37.15], [-7.98, 4.22, 35.45], [-9.47, 5.63, 34.6], [-6.48, 4.22, 32.89], [-7.97, 5.63, 32.04], [-7.98, 4.23, 30.31], [-9.47, 5.64, 29.42], [-9.49, 4.19, 27.72], [-7.98, 5.56, 26.96], [-3.49, 4.23, 37.98], [-4.98, 5.63, 37.15], [-4.98, 4.22, 35.45], [-6.48, 5.63, 34.6], [-3.49, 4.22, 32.89], [-4.98, 5.63, 32.04], [-5.0, 4.22, 30.34], [-6.48, 5.64, 29.42], [-6.46, 4.19, 27.72], [-4.88, 5.59, 27.03], [-0.49, 1.4, 37.98], [-1.99, 2.81, 37.15], [-1.99, 1.4, 35.45], [-3.49, 2.81, 34.6], [-0.49, 1.4, 32.89], [-1.99, 2.81, 32.04], [-1.99, 1.4, 30.36], [-3.49, 2.8, 29.54], [-3.45, 1.41, 27.78], [-1.99, 2.84, 27.24], [-9.47, 1.4, 37.98], [-10.97, 2.81, 37.15], [-10.97, 1.4, 35.45], [-0.49, 2.81, 34.6], [-9.47, 1.4, 32.89], [-10.97, 2.81, 32.04], [-10.95, 1.4, 30.33], [-0.49, 2.8, 29.54], [-0.53, 1.41, 27.78], [-11.03, 2.84, 27.16], [-6.48, 1.4, 37.98], [-7.98, 2.81, 37.15], [-7.98, 1.4, 35.45], [-9.47, 2.81, 34.6], [-6.48, 1.4, 32.89], [-7.97, 2.81, 32.04], [-7.98, 1.39, 30.29], [-9.47, 2.81, 29.47], [-9.5, 1.42, 27.6], [-7.98, 2.84, 27.1], [-3.49, 1.4, 37.98], [-4.98, 2.81, 37.15], [-4.98, 1.4, 35.45], [-6.48, 2.81, 34.6], [-3.49, 1.4, 32.89], [-4.98, 2.81, 32.04], [-5.0, 1.4, 30.33], [-6.48, 2.81, 29.47], [-6.45, 1.42, 27.6], [-4.92, 2.84, 27.16]], "relaxed_positions_A": [[-5.99, 3.24, 7.45], [-3.99, 4.36, 6.82], [-7.98, 5.63, 8.89], [-5.99, 1.41, 8.99], [-5.99, 2.83, 10.99], [-7.98, 4.25, 10.95], [-7.98, 0.0, 12.96], [-5.99, 1.41, 12.96], [-5.99, 2.82, 14.96], [-7.98, 4.23, 14.96], [-7.98, 0.0, 16.95], [-5.99, 1.41, 16.95], [-5.99, 2.82, 18.95], [-7.98, 4.23, 18.95], [-7.98, 0.04, 20.92], [-5.96, 1.39, 20.9], [-6.01, 2.88, 22.81], [-7.98, 4.26, 22.89], [-7.98, 5.63, 24.89], [-6.13, 1.49, 24.75], [-2.0, 3.24, 7.45], [-0.0, 4.36, 6.82], [-3.99, 5.63, 8.89], [-2.0, 1.41, 8.99], [-1.99, 2.83, 10.99], [-3.99, 4.25, 10.95], [-3.99, 0.0, 12.96], [-2.0, 1.41, 12.96], [-2.0, 2.82, 14.96], [-3.99, 4.23, 14.96], [-3.99, 0.0, 16.95], [-2.0, 1.41, 16.95], [-2.0, 2.82, 18.95], [-3.99, 4.23, 18.95], [-3.97, 5.62, 20.98], [-1.99, 1.42, 20.93], [-1.99, 2.84, 22.94], [-4.0, 4.23, 23.01], [-4.19, 0.11, 24.94], [-1.99, 1.24, 24.71], [-9.98, 3.24, 7.45], [-7.99, 4.36, 6.82], [-11.97, 5.63, 8.89], [-9.98, 1.41, 8.99], [-9.98, 2.83, 10.99], [-11.97, 4.25, 10.95], [0.0, 0.0, 12.96], [-9.98, 1.41, 12.96], [-9.98, 2.82, 14.96], [0.0, 4.23, 14.96], [0.0, 0.0, 16.95], [-9.98, 1.41, 16.95], [-9.98, 2.82, 18.95], [0.0, 4.23, 18.95], [-0.02, 5.62, 20.98], [-10.0, 1.39, 20.9], [-9.96, 2.88, 22.81], [-11.96, 4.23, 23.01], [-11.76, 0.12, 24.94], [-9.83, 1.49, 24.75], [-0.5, 4.19, 37.99], [-1.99, 5.59, 37.15], [-1.99, 4.18, 35.46], [-3.49, 5.6, 34.61], [-0.5, 4.18, 32.9], [-1.99, 5.59, 32.05], [-1.99, 4.18, 30.37], [-3.5, 5.59, 29.53], [-3.48, 4.17, 27.82], [-1.99, 5.57, 27.26], [-9.48, 4.19, 37.99], [-10.97, 5.59, 37.15], [-10.97, 4.18, 35.46], [-0.5, 5.6, 34.61], [-9.48, 4.18, 32.9], [-10.97, 5.59, 32.05], [-10.95, 4.18, 30.35], [-0.48, 5.59, 29.53], [-0.5, 4.17, 27.82], [-11.07, 5.56, 27.03], [-6.48, 4.19, 37.99], [-7.98, 5.59, 37.15], [-7.98, 4.18, 35.46], [-9.48, 5.6, 34.61], [-6.48, 4.18, 32.9], [-7.98, 5.59, 32.05], [-7.98, 4.19, 30.32], [-9.47, 5.6, 29.43], [-9.49, 4.17, 27.73], [-7.98, 5.54, 26.98], [-3.49, 4.19, 37.99], [-4.99, 5.59, 37.15], [-4.99, 4.18, 35.46], [-6.48, 5.6, 34.61], [-3.49, 4.18, 32.9], [-4.98, 5.59, 32.05], [-5.0, 4.18, 30.35], [-6.48, 5.6, 29.43], [-6.47, 4.17, 27.73], [-4.88, 5.56, 27.03], [-0.5, 1.37, 37.99], [-1.99, 2.77, 37.15], [-1.99, 1.36, 35.46], [-3.49, 2.77, 34.61], [-0.5, 1.36, 32.9], [-1.99, 2.77, 32.05], [-1.99, 1.36, 30.36], [-3.5, 2.77, 29.55], [-3.47, 1.36, 27.79], [-1.99, 2.78, 27.29], [-9.48, 1.37, 37.99], [-10.97, 2.77, 37.15], [-10.97, 1.36, 35.46], [-0.5, 2.77, 34.61], [-9.48, 1.36, 32.9], [-10.97, 2.77, 32.05], [-10.95, 1.36, 30.33], [-0.48, 2.77, 29.55], [-0.51, 1.36, 27.79], [-11.02, 2.79, 27.21], [-6.48, 1.37, 37.99], [-7.98, 2.77, 37.15], [-7.98, 1.36, 35.46], [-9.48, 2.77, 34.61], [-6.48, 1.36, 32.9], [-7.98, 2.77, 32.05], [-7.98, 1.36, 30.3], [-9.47, 2.77, 29.48], [-9.49, 1.38, 27.62], [-7.98, 2.81, 27.16], [-3.49, 1.37, 37.99], [-4.99, 2.77, 37.15], [-4.99, 1.36, 35.46], [-6.48, 2.77, 34.61], [-3.49, 1.36, 32.9], [-4.98, 2.77, 32.05], [-5.0, 1.36, 30.33], [-6.49, 2.77, 29.48], [-6.47, 1.38, 27.62], [-4.94, 2.79, 27.21]], "largest_force_eV_per_A": 0.048}, "notes_on_the_results": {"known_limit": "Against measurements of liquid metals on crystals with a gap, this method's works of separation did worse than predicting no change. They are those of ideal, clean faces, and can be many times the measured ones, above all on diamond, SiC and nitrides. Our DFT code often warns that a k-mesh, which is shifted off Γ, lacks the crystal's symmetry. For 107 bulk crystals with that warning, the HSE06 gaps were within 0.1 eV of VASP's. Its effect on the slabs is untested. "}, "run_times": ["structure search with the learned potential PET-MAD and D3 (140 atoms): 187 s on 16 vCPUs (Intel Xeon).", "r²SCAN+rVV10 potentials and edges of a bulk crystal in our DFT code (2 atoms): 5 s on 16 vCPUs (Intel Xeon).", "HSE06 band edges of a bulk crystal in our DFT code (2 atoms): 6 s on 16 vCPUs (AMD EPYC).", "r²SCAN+rVV10 relaxation of a slab in our DFT code, 3 runs (60 to 140 atoms): 56 to 584 s each on 16 vCPUs (AMD EPYC, Intel Xeon).", "r²SCAN+rVV10 single point of a slab in our DFT code (140 atoms): 295 s on 60 vCPUs (Intel Xeon).", "r²SCAN+rVV10 single point of a slab in our DFT code, 2 runs (60 to 80 atoms): 51 to 114 s each on 16 vCPUs (AMD EPYC)."]}